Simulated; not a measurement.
{"material": "R-3m Ca₂PI(0001) on P-3m1 HfS₂(0001)", "family": "junctions of semiconductors and insulators", "design": {"substrate": "HfS2", "film": "Ca2PI", "fit": 1}, "method": "One abrupt interface between two stoichiometric slabs in vacuum, at 0 K, with the film strained to the substrate. Indices are on the axes of each space group's standard setting. Each crystal was relaxed beforehand in r²SCAN+rVV10 in VASP. The learned potential PET-MAD ranked its faces and endings, and with D3 chose the arrangement, and but for magnetic metals and some other magnets set the film's thinning and inner displacements and each slab's far face, which DFT holds as they are. r²SCAN+rVV10 in our DFT code (PAW, 480 eV, dipole correction) relaxed up to 6 Å on each side of the interface, and the same atoms of each slab alone, for up to three pairs of endings. The values are those of the pair with the highest work of separation less the cost of its two cuts, which is the potential's less what the bare slabs gain in DFT. Band edges are those of the unstrained bulk crystals in HSE06, plus any spin–orbit shift from r²SCAN in VASP, lined up by the atoms' potentials in each slab's middle, and followed to the interface along any field there.", "check_against_measurements": {"summary": "The valence offsets were compared with published measurements on 103 pairs, whatever face was measured, and the conduction offsets on 40, many of them derived from measured gaps. They were 0.91 and 0.93 eV off (root mean square). Half of the valence offsets were within 0.38 eV, but 19 missed by over 1 eV, and the worst by 3.9 eV. Sorted afterwards, those with a face that is said to be made neutral by a partly filled plane, or with a warning of a field, did no better than predicting no change, and those with a gap of over 6 eV were about 1.2 eV off. The work and the dipole are unchecked. About a fifth of the library was added after this comparison: most of its magnets, ordered alloys and semimetals, every crystal of over 24 atoms, and those with Pr, Nd or a noble gas.", "properties": {"valence offset": {"bar": "missed, with a mean error in a change of 0.92 eV, against a bar of 0.35 and 1.76 for predicting no change", "least_change_taken_as_resolved": "0.95 eV"}, "conduction offset": {"bar": "missed, with a mean error in a change of 0.70 eV, against a bar of 0.35 and 1.42 for predicting no change", "least_change_taken_as_resolved": "0.95 eV"}}}, "known_limit": "Our DFT code often warns that a k-mesh, which is shifted off Γ, lacks the crystal's symmetry. For 107 bulk crystals with that warning, the HSE06 gaps were within 0.1 eV of VASP's. Its effect on the slabs is untested.", "warnings": ["Nothing tests how far the two crystals would react in time, or whether this interface could be grown. Other faces, endings or oxygen contents can give very different values."], "caution": "Some of these results are doubtful; see the notes after them.", "substrate": {"formula": "HfS2", "space_group": "P-3m1", "lattice_lengths_A": [3.63, 3.63, 5.885], "face": "(0001)", "cells_in_the_ending": 1, "outer_planes_before_relaxing": "S, Hf at 1.4 Å, S at 2.9 Å", "on_the_relaxed_bare_face": "each element's outermost atom lies at a depth of 0.0 Å for S and 1.4 Å for Hf", "hse06_gap_eV": 1.85, "r2scan_rvv10_gap_without_spin_orbit_coupling_eV": 1.33, "spin_orbit_coupling_included": true, "bare_ionisation_energy_eV": 6.81, "bare_electron_affinity_eV": 4.96}, "film": {"formula": "Ca2PI", "space_group": "R-3m", "lattice_lengths_A": [4.289, 4.289, 22.14], "face": "(0001)", "cells_in_the_ending": 2, "outer_planes_before_relaxing": "I, Ca₂ at 2.3 Å", "on_the_relaxed_bare_face": "each element's outermost atom lies at a depth of 0.0 Å for I, 2.1 Å for Ca and 3.5 Å for P", "note": "The lattice lengths are the unstrained crystal's, and the bare levels the strained film's.", "hse06_gap_eV": 2.32, "r2scan_rvv10_gap_without_spin_orbit_coupling_eV": 1.91, "spin_orbit_coupling_included": true, "bare_ionisation_energy_eV": 5.29, "bare_electron_affinity_eV": 2.96}, "fit": "6 cells of Ca₂PI(0001) on 8 of HfS₂(0001), with [1-100] along [11-20], in 91.3 Å² and 168 atoms; the film is strained by −2.3% and −2.3% in the plane and +1.6% along its normal", "values": {"valence_offset_eV": 1.24, "conduction_offset_eV": 1.72, "work_of_separation_J_per_m2": 0.14, "shortest_distance_across_A": 3.65, "interface_dipole_eV": -0.28, "alignment": "staggered (type II), with the lower conduction edge in HfS₂ and the higher valence edge in Ca₂PI"}, "standard_errors": {}, "definitions": {"valence_offset_eV": "The film's valence edge less the substrate's.", "conduction_offset_eV": "The film's conduction edge less the substrate's.", "work_of_separation_J_per_m2": "The energy to part the interface into two relaxed slabs, with the film still strained.", "shortest_distance_across_A": "The shortest distance between an atom of the substrate and one of the film.", "interface_dipole_eV": "How far joining raises the film's levels against the substrate's, from where a common vacuum level puts them."}, "search": ["the learned potential PET-MAD, with D3's dispersion, relaxed 32 placings, and has a work of separation of 0.14 J/m² for this one", "HfS₂ ends, before relaxing and in one cell of its face, in S, Hf at 1.4 Å, S at 2.9 Å", "Ca₂PI(0001) is made neutral by a partly filled outer plane, and ends, before relaxing and in 2 cells of its face, in I, Ca₂ at 2.3 Å"], "other_endings": [], "bonding": "shortest distance across 3.65 Å (I–S, the film's atom first); contacts within 1.17 times their covalent radii and 0.7 Å of both atoms' shortest: none", "structure": {"cell_A": [[7.26, 0.0, 0.0], [0.0, 12.574, 0.0], [0.0, 0.0, 60.48]], "symbols": "S Hf S S Hf S S Hf S S Hf S S Hf S S Hf S S Hf S S Hf S S Hf S S Hf S S Hf S S Hf S S Hf S S Hf S S Hf S S Hf S S Hf S S Hf S S Hf S S Hf S S Hf S S Hf S S Hf S S Hf S S Hf S S Hf S S Hf S S Hf S S Hf S S Hf S S Hf S S Hf S I Ca Ca P P Ca Ca I I Ca Ca P P Ca Ca I I Ca Ca P P Ca Ca I I Ca Ca P P Ca Ca I I Ca Ca P P Ca Ca I I Ca Ca P P Ca Ca I I Ca Ca P P Ca Ca I I Ca Ca P P Ca Ca I I Ca Ca P P Ca Ca I", "substrate_atoms": 96, "positions_from_the_learned_potential_A": [[1.81, 1.04, 7.17], [7.25, 12.56, 8.6], [7.26, 2.09, 10.04], [1.81, 1.05, 13.05], [0.0, 0.0, 14.48], [-0.0, 2.1, 15.92], [1.81, 1.05, 18.93], [0.0, 0.0, 20.37], [-0.0, 2.1, 21.8], [1.81, 1.06, 24.79], [7.25, 0.01, 26.23], [7.25, 2.11, 27.66], [5.44, 1.04, 7.17], [3.62, 12.56, 8.6], [3.63, 2.09, 10.04], [5.44, 1.05, 13.05], [3.63, 0.0, 14.48], [3.63, 2.1, 15.92], [5.44, 1.05, 18.93], [3.63, 0.0, 20.37], [3.63, 2.1, 21.8], [5.44, 1.05, 24.79], [3.62, 0.01, 26.22], [3.63, 2.11, 27.65], [3.63, 4.18, 7.17], [1.81, 3.13, 8.6], [1.81, 5.23, 10.04], [3.63, 4.19, 13.05], [1.81, 3.14, 14.48], [1.81, 5.24, 15.92], [3.63, 4.19, 18.93], [1.81, 3.14, 20.37], [1.81, 5.24, 21.8], [3.62, 4.21, 24.79], [1.81, 3.16, 26.23], [1.81, 5.25, 27.68], [1.81, 7.33, 7.17], [7.25, 6.27, 8.6], [7.26, 8.38, 10.04], [1.81, 7.33, 13.05], [7.26, 6.29, 14.48], [-0.0, 8.38, 15.92], [1.81, 7.33, 18.93], [7.26, 6.29, 20.37], [-0.0, 8.38, 21.8], [1.81, 7.36, 24.81], [7.25, 6.3, 26.24], [7.24, 8.39, 27.69], [7.26, 4.18, 7.17], [5.44, 3.13, 8.6], [5.44, 5.23, 10.04], [7.26, 4.19, 13.05], [5.44, 3.14, 14.48], [5.44, 5.24, 15.92], [7.26, 4.19, 18.93], [5.44, 3.14, 20.37], [5.44, 5.24, 21.8], [7.26, 4.21, 24.79], [5.44, 3.15, 26.2], [5.44, 5.24, 27.66], [5.44, 7.33, 7.17], [3.62, 6.27, 8.6], [3.63, 8.38, 10.04], [5.44, 7.33, 13.05], [3.63, 6.29, 14.48], [3.63, 8.38, 15.92], [5.44, 7.33, 18.93], [3.63, 6.29, 20.37], [3.63, 8.38, 21.8], [5.44, 7.35, 24.81], [3.62, 6.3, 26.24], [3.63, 8.39, 27.69], [3.63, 10.47, 7.17], [1.81, 9.42, 8.6], [1.81, 11.52, 10.04], [3.63, 10.48, 13.05], [1.81, 9.43, 14.48], [1.81, 11.53, 15.92], [3.63, 10.48, 18.93], [1.81, 9.43, 20.37], [1.81, 11.53, 21.8], [3.62, 10.48, 24.81], [1.81, 9.44, 26.27], [1.81, 11.55, 27.68], [7.26, 10.47, 7.17], [5.44, 9.42, 8.6], [5.44, 11.52, 10.04], [7.26, 10.48, 13.05], [5.44, 9.43, 14.48], [5.44, 11.53, 15.92], [7.26, 10.48, 18.93], [5.44, 9.43, 20.37], [5.44, 11.53, 21.8], [0.0, 10.48, 24.81], [5.44, 9.44, 26.24], [5.44, 11.55, 27.66], [5.61, 6.28, 53.31], [0.52, 6.27, 51.06], [4.4, 4.18, 51.23], [6.68, 4.18, 49.6], [3.05, 6.28, 49.81], [1.9, 4.18, 48.31], [5.42, 6.28, 48.23], [4.26, 4.18, 45.98], [0.63, 6.28, 45.98], [6.68, 4.18, 43.67], [3.05, 6.28, 43.67], [5.47, 6.28, 42.23], [1.84, 4.18, 42.23], [0.63, 6.28, 40.79], [4.26, 4.18, 40.79], [3.05, 6.28, 38.48], [6.68, 4.18, 38.48], [5.52, 6.28, 36.21], [1.78, 4.18, 36.13], [4.26, 4.18, 34.86], [0.63, 6.28, 34.64], [6.53, 8.38, 33.22], [3.17, 6.29, 33.39], [5.32, 6.31, 31.17], [5.61, 10.47, 53.31], [0.52, 10.47, 51.06], [4.4, 8.37, 51.23], [6.68, 8.37, 49.6], [3.05, 10.47, 49.81], [1.9, 8.37, 48.31], [5.42, 10.47, 48.23], [4.26, 8.38, 45.98], [0.63, 10.47, 45.98], [6.68, 8.38, 43.67], [3.05, 10.47, 43.67], [5.47, 10.47, 42.23], [1.84, 8.38, 42.23], [0.63, 10.47, 40.79], [4.26, 8.38, 40.79], [3.05, 10.47, 38.48], [6.68, 8.38, 38.48], [5.52, 10.48, 36.22], [1.78, 8.38, 36.15], [4.26, 8.38, 34.88], [0.63, 10.47, 34.64], [6.53, 12.57, 33.21], [3.16, 10.47, 33.39], [5.31, 10.46, 31.17], [5.61, 2.09, 53.31], [0.52, 2.08, 51.06], [4.4, 12.57, 51.23], [6.68, 12.56, 49.6], [3.05, 2.09, 49.81], [1.9, 12.56, 48.31], [5.42, 2.09, 48.23], [4.26, 12.57, 45.98], [0.63, 2.09, 45.98], [6.68, 12.57, 43.67], [3.05, 2.09, 43.67], [5.47, 2.09, 42.23], [1.84, 12.57, 42.23], [0.63, 2.09, 40.79], [4.26, 12.57, 40.79], [3.05, 2.09, 38.48], [6.68, 12.57, 38.48], [5.53, 2.09, 36.21], [1.78, 12.57, 36.14], [4.26, 12.57, 34.86], [0.63, 2.09, 34.63], [6.53, 4.19, 33.2], [3.17, 2.09, 33.36], [5.37, 2.09, 31.15]], "relaxed_positions_A": [[1.81, 1.04, 7.17], [7.25, 12.56, 8.6], [7.26, 2.09, 10.04], [1.81, 1.05, 13.05], [0.0, 0.0, 14.48], [0.0, 2.1, 15.92], [1.81, 1.05, 18.93], [0.0, 0.0, 20.37], [0.0, 2.1, 21.8], [1.81, 1.05, 24.79], [7.25, 0.01, 26.23], [7.25, 2.11, 27.66], [5.44, 1.04, 7.17], [3.62, 12.56, 8.6], [3.63, 2.09, 10.04], [5.44, 1.05, 13.05], [3.63, 0.0, 14.48], [3.63, 2.1, 15.92], [5.44, 1.05, 18.93], [3.63, 0.0, 20.37], [3.63, 2.1, 21.8], [5.44, 1.06, 24.79], [3.62, 0.01, 26.23], [3.62, 2.11, 27.66], [3.63, 4.18, 7.17], [1.81, 3.13, 8.6], [1.81, 5.23, 10.04], [3.63, 4.19, 13.05], [1.81, 3.14, 14.48], [1.81, 5.24, 15.92], [3.63, 4.19, 18.93], [1.81, 3.14, 20.37], [1.81, 5.24, 21.8], [3.62, 4.21, 24.79], [1.81, 3.15, 26.23], [1.81, 5.25, 27.69], [1.81, 7.33, 7.17], [7.25, 6.27, 8.6], [7.26, 8.38, 10.04], [1.81, 7.33, 13.05], [7.26, 6.29, 14.48], [0.0, 8.38, 15.92], [1.81, 7.33, 18.93], [7.26, 6.29, 20.37], [0.0, 8.38, 21.8], [1.81, 7.35, 24.82], [7.25, 6.3, 26.25], [7.25, 8.39, 27.7], [7.26, 4.18, 7.17], [5.44, 3.13, 8.6], [5.44, 5.23, 10.04], [7.26, 4.19, 13.05], [5.44, 3.14, 14.48], [5.44, 5.24, 15.92], [7.26, 4.19, 18.93], [5.44, 3.14, 20.37], [5.44, 5.24, 21.8], [7.26, 4.21, 24.79], [5.44, 3.16, 26.21], [5.44, 5.23, 27.66], [5.44, 7.33, 7.17], [3.62, 6.27, 8.6], [3.63, 8.38, 10.04], [5.44, 7.33, 13.05], [3.63, 6.29, 14.48], [3.63, 8.38, 15.92], [5.44, 7.33, 18.93], [3.63, 6.29, 20.37], [3.63, 8.38, 21.8], [5.44, 7.35, 24.81], [3.62, 6.3, 26.25], [3.63, 8.39, 27.7], [3.63, 10.47, 7.17], [1.81, 9.42, 8.6], [1.81, 11.52, 10.04], [3.63, 10.48, 13.05], [1.81, 9.43, 14.48], [1.81, 11.53, 15.92], [3.63, 10.48, 18.93], [1.81, 9.43, 20.37], [1.81, 11.53, 21.8], [3.62, 10.48, 24.82], [1.81, 9.44, 26.27], [1.81, 11.55, 27.69], [7.26, 10.47, 7.17], [5.44, 9.42, 8.6], [5.44, 11.52, 10.04], [7.26, 10.48, 13.05], [5.44, 9.43, 14.48], [5.44, 11.53, 15.92], [7.26, 10.48, 18.93], [5.44, 9.43, 20.37], [5.44, 11.53, 21.8], [-0.0, 10.48, 24.82], [5.44, 9.45, 26.26], [5.44, 11.56, 27.66], [5.61, 6.28, 53.31], [0.52, 6.28, 51.06], [4.4, 4.18, 51.23], [6.68, 4.18, 49.59], [3.05, 6.28, 49.81], [1.9, 4.18, 48.3], [5.42, 6.28, 48.23], [4.26, 4.19, 45.97], [0.63, 6.28, 45.97], [6.68, 4.19, 43.67], [3.05, 6.28, 43.67], [5.47, 6.28, 42.23], [1.84, 4.19, 42.23], [0.63, 6.28, 40.79], [4.26, 4.19, 40.79], [3.05, 6.28, 38.48], [6.68, 4.19, 38.48], [5.51, 6.28, 36.21], [1.79, 4.18, 36.13], [4.26, 4.19, 34.84], [0.63, 6.28, 34.64], [6.54, 8.38, 33.24], [3.16, 6.29, 33.4], [5.32, 6.31, 31.15], [5.61, 10.47, 53.31], [0.52, 10.47, 51.06], [4.4, 8.38, 51.23], [6.68, 8.37, 49.59], [3.05, 10.47, 49.81], [1.9, 8.37, 48.3], [5.42, 10.47, 48.23], [4.26, 8.38, 45.97], [0.63, 10.47, 45.97], [6.68, 8.38, 43.67], [3.05, 10.47, 43.67], [5.47, 10.47, 42.23], [1.84, 8.38, 42.23], [0.63, 10.47, 40.79], [4.26, 8.38, 40.79], [3.05, 10.47, 38.48], [6.68, 8.38, 38.48], [5.51, 10.48, 36.21], [1.79, 8.38, 36.14], [4.25, 8.38, 34.86], [0.63, 10.47, 34.64], [6.54, 12.57, 33.22], [3.16, 10.47, 33.4], [5.32, 10.45, 31.15], [5.61, 2.09, 53.31], [0.52, 2.08, 51.06], [4.4, 12.57, 51.23], [6.68, 12.56, 49.59], [3.05, 2.09, 49.81], [1.9, 12.57, 48.3], [5.42, 2.09, 48.23], [4.26, 12.57, 45.97], [0.63, 2.09, 45.97], [6.68, 12.57, 43.67], [3.05, 2.09, 43.67], [5.47, 2.09, 42.23], [1.84, 12.57, 42.23], [0.63, 2.09, 40.79], [4.26, 12.57, 40.79], [3.05, 2.09, 38.48], [6.68, 12.57, 38.48], [5.52, 2.09, 36.2], [1.79, 12.57, 36.14], [4.26, 12.57, 34.85], [0.63, 2.09, 34.63], [6.54, 4.19, 33.22], [3.17, 2.09, 33.38], [5.35, 2.09, 31.12]], "largest_force_eV_per_A": 0.016}, "notes_on_the_results": {"warnings": ["Ca₂PI's bare levels, and so the dipole, are those of its partly filled plane, and may be far from a real surface's. So may the line-up, where the crystals hardly bond."]}, "run_times": ["structure search with the learned potential PET-MAD and D3 (168 atoms): 266 s on 16 vCPUs (AMD EPYC).", "r²SCAN+rVV10 potentials and edges of a bulk crystal in our DFT code, 2 runs (3 to 4 atoms): 5 to 6 s each on 16 vCPUs (AMD EPYC).", "HSE06 band edges of a bulk crystal in our DFT code, 2 runs (3 to 4 atoms): 7 to 8 s each on 16 vCPUs (AMD EPYC).", "r²SCAN+rVV10 relaxation of a slab in our DFT code, 3 runs (72 to 168 atoms): 28 to 513 s each on 16 vCPUs (AMD EPYC, Intel Xeon).", "r²SCAN+rVV10 single point of a slab in our DFT code, 3 runs (72 to 168 atoms): 32 to 547 s each on 16 vCPUs (AMD EPYC, Intel Xeon)."]}